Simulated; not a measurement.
{"formula": "LaEu3Si4", "space_group": "Pmm2", "property": "magnetic ground state among collinear orders", "method": {"name": "r²SCAN", "program": "dft", "known_error": "On compounds whose moments are Eu's in our tests, it told rightly whether a magnet has a net moment or is an antiferromagnet in 40 of 65, gave a net moment to 25 of the 51 antiferromagnets, and gave moments to all 6 that have no magnetic order. Its competing phases and elements may have used any of our builds. Put on one zero, their energies agreed within 0.13 meV per atom in nine of ten, but about one magnetic run in fifty ended in another state."}, "notes": ["The moments are spins alone, and a site's is that within a sphere whose radius is about 0.4 of its atom's shortest bond.", "A label such as Eu1 counts that element's sites, in the structure's order.", "The polarisation is averaged over about 0.1 eV.", "Eu's filled 4f levels lie too high, and can add states of one spin at the Fermi level, so the polarisation may be far too large.", "r²SCAN puts Eu's filled 4f levels too high, which narrows the gap of a compound of divalent Eu or closes it, and its volume can be 5% too small.", "r²SCAN can choose the wrong magnetic order in a metal."], "caution": "Some of these results are doubtful; see the notes after them.", "structure": {"cell": {"a": 3.958, "b": 4.577, "c": 11.119}, "sites": [["La", "1a", 0, 0, 0], ["Eu", "1b", 0, 0.5, 0.5002], ["Eu", "1c", 0.5, 0, 0.2871], ["Eu", "1d", 0.5, 0.5, 0.781], ["Si", "1a", 0, 0, 0.7079], ["Si", "1b", 0, 0.5, 0.2076], ["Si", "1c", 0.5, 0, 0.5766], ["Si", "1d", 0.5, 0.5, 0.0771]], "relaxed_in": "r²SCAN", "starting_structure": "a guess, made by putting other elements into another crystal's structure, and relaxing or resizing it with learned potentials"}, "values": {"magnetic_order": "ferromagnetic", "kind_of_order_is_decided_in_this_method": true, "net_moment_μB_per_formula_unit": 22.24, "magnetisation_T": 1.29, "site_moments_μB": {"La": 0.16, "Eu1": 6.84, "Eu2": 6.87, "Eu3": 6.83, "Si1": -0.04, "Si2": -0.03, "Si3": -0.04}, "spin_polarisation_at_fermi_level_percent": 72, "list_of_orders": [{"order": "parallel spins", "energy_meV_per_magnetic_atom": 0}, {"order": "spins opposed in none of the Eu1–Eu3 pairs at 3.70 Å, none of the Eu1–Eu2 pairs at 3.84 Å and all of the Eu2–Eu3 pairs at 6.08 Å", "energy_meV_per_magnetic_atom": 9.2}, {"order": "spins opposed in all of the Eu1–Eu3 pairs at 3.70 Å, none of the Eu1–Eu2 pairs at 3.84 Å and none of the Eu2–Eu3 pairs at 6.08 Å", "energy_meV_per_magnetic_atom": 11.3}]}, "ground_state": {"method": "r²SCAN", "program": "dft", "energy_above_hull_meV_per_atom": 0}, "notes_on_the_results": {"notes": ["By their coarse meshes of k-points, the list's energies can be several meV off.", "This is the lowest state found from 16 collinear starts. The list's distances and energies, per Eu, are from rougher runs with fewer k-points, on the structure relaxed from parallel spins. With the two compared states relaxed and with the full k-points, the best other state lies 8.5 meV per Eu higher. The list leaves out further states, from +20 up."]}}